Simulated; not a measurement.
{"material": "Pnma FeB(110) on Fm-3m PbS(100)", "family": "metals on semiconductors and insulators", "design": {"substrate": "PbS", "film": "FeB", "fit": 1}, "method": "One abrupt interface between two stoichiometric slabs in vacuum, at 0 K, with the film strained to the substrate. Indices are on the axes of each space group's standard setting. Each crystal was relaxed beforehand in r²SCAN+rVV10 in VASP. The learned potential PET-MAD ranked its faces and endings, and with D3 chose the arrangement, and but for magnetic metals and some other magnets set the film's thinning and inner displacements and each slab's far face, which DFT holds as they are. r²SCAN+rVV10 in our DFT code (PAW, 480 eV, dipole correction) relaxed up to 6 Å on each side of the interface, and the same atoms of each slab alone, for up to three pairs of endings. The values are those of the pair with the highest work of separation less the cost of its two cuts, which is the potential's less what the bare slabs gain in DFT. Band edges are those of the unstrained bulk crystals in HSE06, plus any spin–orbit shift, lined up by the atoms' potentials in each slab's middle, and followed to the interface along any field there. The spin–orbit shifts of PbS are HSE06's own, on that build. They're how far the whole zone's edges move, against the mean potential, when the coupling is turned on.", "check_against_measurements": {"summary": "The barriers were compared with published measurements on 249 pairs, whatever face was measured and with a pair's two barriers related by its measured gap, and were 0.45 eV off for electrons and 0.53 for holes (root mean square), with the largest misses on wide gaps. Their differences between two substrates under one metal beat predicting none, though for electrons only narrowly without the gaps of over 5 eV, but those between two metals on one substrate didn't: they were 0.44 eV off against 0.38, though 70% of those measured at 0.2 eV or more had the right sign. The works were compared with those of 62 pairs, mostly from liquid drops on ceramics or glass and then raised by 28% (the median by which the solid metals' calculated surface energies exceed their liquids' measured surface tensions), and were 0.76 J/m² too high on average, most of all on nitrides, SiC and diamond, and their differences were worse than predicting none (1.04 against 0.54 J/m²). The dipole is unchecked. Where two metals' barriers were calculated to differ by 0.65 eV or more, the measured difference was typically a third of that, so a ranking of metals is the calculation's, and may not hold in real contacts. The 25 electron barriers that were calculated at 0.6 eV or less, with 1.5 eV or more for holes, were 0.5 eV too low on average. About a fifth of the library was added after this comparison: most of its magnets, ordered alloys and semimetals, every crystal of over 24 atoms, and those with Pr, Nd or a noble gas. Eleven electron barriers with those metals, seven of them Cr's, were then 0.77 eV off, or 0.43 without Cr on BN, which was 2.2 eV too low. Three more were stopped unfinished.", "properties": {"electron barrier": {"bar": "missed, with an error in a change of substrate of 0.63 eV, against a bar of 0.40 and 1.31 for predicting no change", "least_change_taken_as_resolved": "0.65 eV"}, "hole barrier": {"bar": "missed, with an error in a change of substrate of 0.80 eV, against a bar of 0.40 and 1.71 for predicting no change", "least_change_taken_as_resolved": "0.8 eV"}}, "failed": {"a barrier's change between two metals on one substrate": "an error of 0.44 eV, against a bar of 0.40 and 0.38 for predicting no change", "work of separation": "an error in a change of 1.04 J/m², against a bar of 0.45 and 0.54 for predicting no change"}}, "known_limit": "Against measurements of liquid metals on crystals with a gap, this method's works of separation did worse than predicting no change. They are those of ideal, clean faces, and can be many times the measured ones, above all on diamond, SiC and nitrides. Our DFT code often warns that a k-mesh, which is shifted off Γ, lacks the crystal's symmetry. For 107 bulk crystals with that warning, the HSE06 gaps were within 0.1 eV of VASP's. Its effect on the slabs is untested.", "warnings": ["r²SCAN often makes a magnetic metal's moments too large, as it may FeB's.", "Nothing tests how far the two crystals would react in time, or whether this interface could be grown. Other faces, endings or oxygen contents can give very different values."], "caution": "Some of these results are doubtful; see the notes after them.", "substrate": {"formula": "PbS", "space_group": "Fm-3m", "lattice_lengths_A": [5.944, 5.944, 5.944], "face": "(100)", "cells_in_the_ending": 1, "outer_planes_before_relaxing": "PbS, PbS at 3.0 Å", "on_the_relaxed_bare_face": "each element's outermost atom lies at a depth of 0.0 Å for Pb and 0.0 Å for S", "hse06_gap_eV": 0.3, "r2scan_rvv10_gap_without_spin_orbit_coupling_eV": 0.59, "spin_orbit_coupling_included": true, "bare_ionisation_energy_eV": 4.4, "bare_electron_affinity_eV": 4.1}, "film": {"formula": "FeB", "space_group": "Pnma", "lattice_lengths_A": [5.477, 2.916, 4.067], "face": "(110)", "cells_in_the_ending": 1, "outer_planes_before_relaxing": "Fe, B₂ at 0.5 Å, Fe at 0.9 Å, Fe at 1.3 Å", "on_the_relaxed_bare_face": "each element's outermost atom lies at a depth of 0.0 Å for Fe and 0.2 Å for B", "note": "The lattice lengths are the unstrained crystal's, and the bare levels the strained film's.", "bare_work_function_eV": 4.85}, "fit": "2 cells of FeB(110) on 3 of PbS(100), with [001] along [011], in 53.0 Å² and 120 atoms; the film is strained by +3.3% and +1.6% in the plane and −2.7% along its normal", "values": {"electron_barrier_eV": -0.04, "hole_barrier_eV": 0.34, "work_of_separation_J_per_m2": 1.22, "shortest_distance_across_A": 1.89, "interface_dipole_eV": 0.79}, "standard_errors": {"work_of_separation_J_per_m2": 0.02, "electron_barrier_eV": 0.22, "hole_barrier_eV": 0.22, "interface_dipole_eV": 0.24, "shortest_distance_across_A": 0.01}, "definitions": {"electron_barrier_eV": "The substrate's conduction edge less the Fermi level.", "hole_barrier_eV": "The Fermi level less the substrate's valence edge.", "work_of_separation_J_per_m2": "The energy to part the interface into two relaxed slabs, with the film still strained.", "shortest_distance_across_A": "The shortest distance between an atom of the substrate and one of the film.", "interface_dipole_eV": "How far joining raises the film's levels against the substrate's, from where a common vacuum level puts them.", "standard_errors": "Rough allowances for tied endings, a field in a slab, charge in r²SCAN's bands or a semimetal's gap on the k-mesh. They aren't statistical, and leave out the method's own error."}, "search": ["the learned potential PET-MAD, with D3's dispersion, relaxed 32 placings of 2 pairs of endings, and has a work of separation of 1.99 J/m² for this one", "PbS ends, before relaxing and in one cell of its face, in PbS, PbS at 3.0 Å", "FeB ends, before relaxing and in one cell of its face, in Fe, B₂ at 0.5 Å, Fe at 0.9 Å, Fe at 1.3 Å", "the potential has no spin, and was given Cr in place of Fe", "in the search, magnetic FeB kept its bulk's structure throughout"], "other_endings": null, "bonding": "shortest distance across 1.89 Å (B–S, the film's atom first); contacts within 1.17 times their covalent radii and 0.7 Å of both atoms' shortest: B–S 1.9 per nm² at 1.89 Å, Fe–S 7.5 per nm² at 2.28–2.61 Å, B–Pb 3.8 per nm² at 2.52–2.58 Å, Fe–Pb 5.7 per nm² at 2.75–3.17 Å", "magnetism": ["bulk FeB is ferromagnetic, with 2.2 µB on Fe and 2.0 µB for each formula unit, which came lowest from 10 collinear starts in VASP's r²SCAN before it was relaxed, by 5 meV for each magnetic atom; longer and non-collinear orders weren't tried, and the real crystal's may differ", "in our DFT code's spheres, which differ from VASP's, its magnetic atoms nearest the interface have 1.8 to 2.5 µB on Fe, against 2.3 to 2.6 µB on Fe at the bare face; inside the slab they have 2.2 µB on Fe", "with spins started as in the bulk, the joined cell has 79.7 µB, and its parts 81.0"], "moments_of_the_structures_atoms_bohr_magnetons": [0.0, -0.0, -0.0, -0.0, 0.0, -0.0, -0.0, -0.0, 0.0, -0.0, 0.0, 0.0, 0.0, -0.0, -0.0, 0.02, 0.0, -0.0, -0.0, 0.0, 0.0, -0.0, -0.0, 0.0, 0.0, -0.0, 0.0, 0.0, 0.0, 0.0, 0.01, 0.05, 0.0, -0.0, -0.0, 0.0, 0.0, -0.0, -0.0, 0.0, 0.0, -0.0, -0.0, -0.0, 0.0, -0.0, -0.02, 0.03, 2.81, -0.12, -0.15, 2.34, 2.46, -0.05, -0.06, 2.25, 2.24, -0.07, -0.05, 2.15, 2.18, -0.05, -0.05, 2.18, 2.2, -0.05, -0.05, 2.23, 2.17, -0.05, -0.05, 2.22, 2.29, -0.05, -0.05, 2.11, 2.31, -0.05, -0.05, 2.3, 1.81, -0.07, -0.06, 2.48, 2.82, -0.12, -0.15, 2.34, 2.46, -0.05, -0.06, 2.25, 2.24, -0.07, -0.05, 2.14, 2.19, -0.05, -0.05, 2.19, 2.2, -0.05, -0.05, 2.25, 2.21, -0.05, -0.06, 2.24, 2.2, -0.06, -0.06, 2.4, 2.31, -0.04, -0.06, 2.43, 2.3, -0.12, -0.08, 2.34], "structure": {"cell_A": [[4.203, 0.0, 0.0], [0.0, 12.61, 0.0], [0.0, 0.0, 48.0]], "symbols": "Pb S Pb S Pb S Pb S Pb S Pb S Pb S Pb S Pb S Pb S Pb S Pb S Pb S Pb S Pb S Pb S Pb S Pb S Pb S Pb S Pb S Pb S Pb S Pb S Fe B B Fe Fe B B Fe Fe B B Fe Fe B B Fe Fe B B Fe Fe B B Fe Fe B B Fe Fe B B Fe Fe B B Fe Fe B B Fe Fe B B Fe Fe B B Fe Fe B B Fe Fe B B Fe Fe B B Fe Fe B B Fe Fe B B Fe Fe B B Fe", "substrate_atoms": 48, "positions_from_the_learned_potential_A": [[2.11, 2.1, 7.15], [0.01, 0.01, 7.19], [0.0, 12.61, 9.97], [2.11, 2.1, 9.92], [2.1, 2.1, 13.08], [0.0, 0.0, 13.08], [0.0, 0.0, 16.05], [2.1, 2.1, 16.05], [2.1, 2.1, 19.02], [0.0, 0.0, 19.02], [0.0, 0.0, 21.99], [2.1, 2.1, 21.99], [2.16, 2.12, 24.83], [4.13, 0.02, 24.83], [1.75, 12.49, 27.77], [3.2, 2.07, 28.76], [2.11, 6.31, 7.15], [0.01, 4.21, 7.19], [0.0, 4.2, 9.97], [2.11, 6.3, 9.92], [2.1, 6.3, 13.08], [0.0, 4.2, 13.08], [4.2, 4.2, 16.05], [2.1, 6.3, 16.05], [2.1, 6.3, 19.02], [4.2, 4.2, 19.02], [0.0, 4.2, 21.99], [2.1, 6.3, 21.99], [2.19, 6.3, 24.93], [4.14, 4.19, 24.8], [1.38, 4.31, 28.31], [3.74, 6.29, 27.73], [2.11, 10.51, 7.15], [0.01, 8.41, 7.19], [0.0, 8.4, 9.97], [2.11, 10.51, 9.92], [2.1, 10.51, 13.08], [0.0, 8.41, 13.08], [0.0, 8.41, 16.05], [2.1, 10.51, 16.05], [2.1, 10.51, 19.02], [0.0, 8.41, 19.02], [0.0, 8.41, 21.99], [2.1, 10.51, 21.99], [2.17, 10.46, 24.85], [4.16, 8.44, 24.8], [2.2, 8.7, 28.23], [0.04, 10.69, 28.98], [1.87, 7.21, 40.85], [3.96, 7.91, 40.49], [1.85, 5.11, 40.32], [3.97, 5.81, 39.96], [2.97, 3.36, 39.6], [0.89, 4.06, 39.24], [2.99, 7.56, 39.06], [0.87, 8.27, 38.7], [1.87, 5.81, 38.35], [3.96, 6.52, 37.99], [1.85, 3.72, 37.81], [3.97, 4.42, 37.45], [2.97, 8.27, 37.1], [0.89, 2.67, 36.74], [2.99, 6.17, 36.56], [0.87, 6.88, 36.2], [1.87, 4.42, 35.85], [3.96, 5.13, 35.49], [1.85, 2.32, 35.31], [3.97, 3.03, 34.95], [2.97, 6.88, 34.59], [0.89, 7.58, 34.23], [2.99, 4.78, 34.06], [0.87, 5.48, 33.7], [1.87, 3.03, 33.34], [3.96, 3.73, 32.98], [1.85, 7.24, 32.8], [3.97, 7.94, 32.45], [2.97, 5.49, 32.09], [0.89, 6.19, 31.73], [2.99, 3.39, 31.55], [0.87, 4.09, 31.19], [1.87, 7.94, 30.84], [3.96, 2.34, 30.48], [1.85, 5.84, 30.3], [3.97, 6.55, 29.94], [1.87, 0.9, 40.85], [3.96, 1.6, 40.49], [1.85, 11.41, 40.32], [3.97, 12.12, 39.96], [2.97, 9.66, 39.6], [0.89, 10.37, 39.24], [2.99, 1.26, 39.06], [0.87, 1.96, 38.7], [1.87, 12.12, 38.35], [3.96, 0.21, 37.99], [1.85, 10.02, 37.81], [3.97, 10.72, 37.45], [2.97, 1.96, 37.1], [0.89, 8.97, 36.74], [2.99, 12.48, 36.56], [0.87, 0.57, 36.2], [1.87, 10.73, 35.85], [3.96, 11.43, 35.49], [1.85, 8.63, 35.31], [3.97, 9.33, 34.95], [2.97, 0.57, 34.59], [0.89, 1.28, 34.23], [2.99, 11.08, 34.06], [0.87, 11.79, 33.7], [1.87, 9.33, 33.34], [3.96, 10.04, 32.98], [1.85, 0.93, 32.8], [3.97, 1.63, 32.45], [2.97, 11.79, 32.09], [0.89, 12.49, 31.73], [2.99, 9.69, 31.55], [0.87, 10.4, 31.19], [1.87, 1.64, 30.84], [3.96, 8.65, 30.48], [1.85, 12.15, 30.3], [3.97, 0.24, 29.94]], "relaxed_positions_A": [[2.11, 2.1, 7.15], [0.01, 0.01, 7.19], [0.0, 12.61, 9.97], [2.11, 2.1, 9.92], [2.1, 2.1, 13.08], [0.0, 0.0, 13.08], [0.0, 0.0, 16.05], [2.1, 2.1, 16.05], [2.1, 2.1, 19.02], [0.0, 0.0, 19.02], [0.0, 0.0, 21.99], [2.1, 2.1, 21.99], [2.19, 2.14, 24.83], [4.14, 0.01, 24.83], [1.94, 12.58, 27.76], [3.96, 2.12, 28.44], [2.11, 6.31, 7.15], [0.01, 4.21, 7.19], [0.0, 4.2, 9.97], [2.11, 6.3, 9.92], [2.1, 6.3, 13.08], [0.0, 4.2, 13.08], [4.2, 4.2, 16.05], [2.1, 6.3, 16.05], [2.1, 6.3, 19.02], [4.2, 4.2, 19.02], [0.0, 4.2, 21.99], [2.1, 6.3, 21.99], [2.24, 6.32, 24.89], [4.15, 4.19, 24.81], [1.75, 4.48, 28.23], [3.95, 6.41, 27.71], [2.11, 10.51, 7.15], [0.01, 8.41, 7.19], [0.0, 8.4, 9.97], [2.11, 10.51, 9.92], [2.1, 10.51, 13.08], [0.0, 8.41, 13.08], [0.0, 8.41, 16.05], [2.1, 10.51, 16.05], [2.1, 10.51, 19.02], [0.0, 8.41, 19.02], [0.0, 8.41, 21.99], [2.1, 10.51, 21.99], [2.2, 10.48, 24.82], [4.16, 8.45, 24.8], [1.93, 8.62, 28.24], [-0.06, 10.79, 28.64], [1.83, 7.16, 40.91], [3.91, 7.86, 40.55], [1.81, 5.06, 40.37], [3.93, 5.76, 40.01], [2.93, 3.31, 39.66], [0.85, 4.01, 39.3], [2.95, 7.52, 39.12], [0.83, 8.22, 38.76], [1.83, 5.77, 38.41], [3.91, 6.47, 38.05], [1.81, 3.67, 37.87], [3.93, 4.37, 37.51], [2.93, 8.22, 37.15], [0.85, 2.62, 36.8], [2.95, 6.12, 36.62], [0.83, 6.83, 36.26], [1.83, 4.37, 35.9], [3.91, 5.08, 35.54], [1.81, 2.28, 35.36], [3.93, 2.98, 35.01], [2.91, 6.83, 34.65], [0.86, 7.55, 34.29], [2.98, 4.73, 34.08], [0.82, 5.44, 33.73], [1.86, 3.01, 33.36], [3.88, 3.71, 32.95], [1.79, 7.21, 32.83], [3.91, 7.87, 32.52], [2.93, 5.49, 32.08], [0.85, 6.17, 31.72], [3.03, 3.41, 31.39], [0.89, 4.08, 31.25], [1.84, 7.94, 30.9], [3.96, 2.41, 30.31], [1.79, 5.88, 30.32], [3.89, 6.59, 29.98], [1.83, 0.85, 40.91], [3.91, 1.56, 40.55], [1.81, 11.36, 40.37], [3.93, 12.07, 40.01], [2.93, 9.61, 39.66], [0.85, 10.32, 39.3], [2.95, 1.21, 39.12], [0.83, 1.92, 38.76], [1.83, 12.07, 38.41], [3.91, 0.16, 38.05], [1.81, 9.97, 37.87], [3.93, 10.68, 37.51], [2.93, 1.92, 37.15], [0.85, 8.93, 36.8], [2.95, 12.43, 36.62], [0.83, 0.52, 36.26], [1.83, 10.68, 35.9], [3.91, 11.38, 35.54], [1.81, 8.58, 35.36], [3.93, 9.28, 35.01], [2.92, 0.52, 34.63], [0.85, 1.25, 34.27], [2.98, 11.02, 34.08], [0.81, 11.74, 33.71], [1.85, 9.29, 33.36], [3.9, 10.0, 32.93], [1.78, 0.88, 32.84], [3.92, 1.59, 32.46], [2.9, 11.75, 32.06], [0.84, 12.48, 31.71], [2.94, 9.66, 31.45], [0.8, 10.4, 31.07], [1.84, 1.7, 30.95], [3.97, 8.56, 30.57], [1.82, 12.31, 30.32], [3.91, 0.25, 30.02]], "largest_force_eV_per_A": 0.076}, "notes_on_the_results": {"warnings": ["Spin–orbit coupling may close or invert PbS's gap, so its edges may be out by a few tenths of an eV.", "A negative barrier's size isn't reliable, since the edges were corrected after the charge had settled, and the k-mesh misses the band's extremum. It means that there is little or no barrier, and that the other is about the gap.", "The joined cell has rearranged, moving an atom of S in PbS by 2.2 Å, and another search could end elsewhere.", "The comparison with measurements had no search of the whole zone, and took every spin–orbit shift from r²SCAN, so it doesn't test how the edges of PbS are found here.", "Another pair of endings ties with the first, in this ranking or in the potential's alone, so its values could have come first."], "why_null": "Values of other_endings that aren't known to be sound are left out."}, "run_times": ["structure search with the learned potential PET-MAD and D3 (120 atoms): 317 s on 16 vCPUs (AMD EPYC).", "r²SCAN+rVV10 potentials and edges of a bulk crystal in our DFT code (2 atoms): 5 s on 16 vCPUs (AMD EPYC).", "HSE06 band edges of a bulk crystal in our DFT code (2 atoms): 8 s on 16 vCPUs (AMD EPYC).", "r²SCAN+rVV10 relaxation of a slab in our DFT code, 5 runs (48 to 120 atoms): 18 to 2,237 s each on 16 vCPUs (AMD EPYC, Intel Xeon).", "r²SCAN+rVV10 single point of a slab in our DFT code, 2 runs (120 atoms): 455 to 552 s each on 60 vCPUs (Intel Xeon).", "r²SCAN+rVV10 single point of a slab in our DFT code, 3 runs (48 to 72 atoms): 34 to 303 s each on 16 vCPUs (AMD EPYC, Intel Xeon).", "HSE06 band edges of PbS, at listed points and over the zone, in our DFT code (2 atoms): 9 s on 16 vCPUs (AMD EPYC).", "HSE06 band edges of PbS over the zone, without and with spin–orbit coupling, each started from r²SCAN, in our DFT code (2 atoms): 54 s on 16 vCPUs (Intel Xeon)."]}